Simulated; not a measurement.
{"material": "F-43m BAs(110) on P4₂/mnm MgTa₂O₆(101)", "family": "junctions of semiconductors and insulators", "design": {"substrate": "MgTa2O6", "film": "BAs", "fit": 1}, "method": "One abrupt interface between two stoichiometric slabs in vacuum, at 0 K, with the film strained to the substrate. Indices are on the axes of each space group's standard setting. Each crystal was relaxed beforehand in r²SCAN+rVV10 in VASP. The learned potential PET-MAD ranked its faces and endings, and with D3 chose the arrangement, and but for magnetic metals and some other magnets set the film's thinning and inner displacements and each slab's far face, which DFT holds as they are. r²SCAN+rVV10 in our DFT code (PAW, 480 eV, dipole correction) relaxed up to 6 Å on each side of the interface, and the same atoms of each slab alone, for up to three pairs of endings. The values are those of the pair with the highest work of separation less the cost of its two cuts, which is the potential's less what the bare slabs gain in DFT. Band edges are those of the unstrained bulk crystals in HSE06, plus any spin–orbit shift from r²SCAN in VASP, lined up by the atoms' potentials in each slab's middle, and followed to the interface along any field there.", "check_against_measurements": {"summary": "The valence offsets were compared with published measurements on 103 pairs, whatever face was measured, and the conduction offsets on 40, many of them derived from measured gaps. They were 0.91 and 0.93 eV off (root mean square). Half of the valence offsets were within 0.38 eV, but 19 missed by over 1 eV, and the worst by 3.9 eV. Sorted afterwards, those with a face that is said to be made neutral by a partly filled plane, or with a warning of a field, did no better than predicting no change, and those with a gap of over 6 eV were about 1.2 eV off. The work and the dipole are unchecked. About a fifth of the library was added after this comparison: most of its magnets, ordered alloys and semimetals, every crystal of over 24 atoms, and those with Pr, Nd or a noble gas.", "properties": {"valence offset": {"bar": "missed, with a mean error in a change of 0.92 eV, against a bar of 0.35 and 1.76 for predicting no change", "least_change_taken_as_resolved": "0.95 eV"}, "conduction offset": {"bar": "missed, with a mean error in a change of 0.70 eV, against a bar of 0.35 and 1.42 for predicting no change", "least_change_taken_as_resolved": "0.95 eV"}}}, "known_limit": "Our DFT code often warns that a k-mesh, which is shifted off Γ, lacks the crystal's symmetry. For 107 bulk crystals with that warning, the HSE06 gaps were within 0.1 eV of VASP's. Its effect on the slabs is untested.", "warnings": ["Nothing tests how far the two crystals would react in time, or whether this interface could be grown. Other faces, endings or oxygen contents can give very different values."], "caution": "Some of these results are doubtful; see the notes after them.", "substrate": {"formula": "MgTa2O6", "space_group": "P4_2/mnm", "lattice_lengths_A": [4.706, 4.706, 9.176], "face": "(101)", "cells_in_the_ending": 1, "outer_planes_before_relaxing": "MgO₂, Ta₂O₄ at 1.5 Å, Ta₂O₄ at 2.9 Å (the cut goes through a plane of Mg₂O₄, and leaves it partly filled, with MgO₂)", "on_the_relaxed_bare_face": "each element's outermost atom lies at a depth of 0.0 Å for O, 0.4 Å for Mg and 1.5 Å for Ta", "hse06_gap_eV": 4.44, "r2scan_rvv10_gap_without_spin_orbit_coupling_eV": 3.41, "spin_orbit_coupling_included": true, "bare_ionisation_energy_eV": 7.89, "bare_electron_affinity_eV": 3.45}, "film": {"formula": "BAs", "space_group": "F-43m", "lattice_lengths_A": [4.78, 4.78, 4.78], "face": "(110)", "cells_in_the_ending": 1, "outer_planes_before_relaxing": "BAs, BAs at 1.7 Å", "on_the_relaxed_bare_face": "each element's outermost atom lies at a depth of 0.0 Å for As and 0.5 Å for B", "note": "The lattice lengths are the unstrained crystal's, and the bare levels the strained film's.", "hse06_gap_eV": 1.75, "r2scan_rvv10_gap_without_spin_orbit_coupling_eV": 1.34, "spin_orbit_coupling_included": true, "bare_ionisation_energy_eV": 5.45, "bare_electron_affinity_eV": 3.7}, "fit": "3 cells of BAs(110) on 1 of MgTa₂O₆(101), with [001] along [010], in 48.5 Å² and 174 atoms; the film is strained by +1.7% and −1.6% in the plane and +0.4% along its normal", "values": {"valence_offset_eV": 3.86, "conduction_offset_eV": 1.17, "work_of_separation_J_per_m2": 1.21, "shortest_distance_across_A": 1.46, "interface_dipole_eV": 1.42, "alignment": "staggered (type II), with the lower conduction edge in MgTa₂O₆ and the higher valence edge in BAs"}, "standard_errors": {}, "definitions": {"valence_offset_eV": "The film's valence edge less the substrate's.", "conduction_offset_eV": "The film's conduction edge less the substrate's.", "work_of_separation_J_per_m2": "The energy to part the interface into two relaxed slabs, with the film still strained.", "shortest_distance_across_A": "The shortest distance between an atom of the substrate and one of the film.", "interface_dipole_eV": "How far joining raises the film's levels against the substrate's, from where a common vacuum level puts them."}, "search": ["the learned potential PET-MAD, with D3's dispersion, relaxed 32 placings, and has a work of separation of 1.34 J/m² for this one", "MgTa₂O₆ ends, before relaxing and in one cell of its face, in MgO₂, Ta₂O₄ at 1.5 Å, Ta₂O₄ at 2.9 Å (the cut goes through a plane of Mg₂O₄, and leaves it partly filled, with MgO₂)", "BAs ends, before relaxing and in one cell of its face, in BAs, BAs at 1.7 Å"], "other_endings": [], "bonding": "shortest distance across 1.46 Å (B–O, the film's atom first); contacts within 1.17 times their covalent radii and 0.7 Å of both atoms' shortest: B–O 4.1 per nm² at 1.46–1.50 Å, As–Mg 2.1 per nm² at 2.61 Å, As–Ta 2.1 per nm² at 2.84 Å", "structure": {"cell_A": [[4.706, 0.0, 0.0], [0.0, 10.312, 0.0], [0.0, 0.0, 60.48]], "symbols": "O Mg O O O Ta Ta O O O O Ta Ta O O O O Mg Mg O O O O Ta Ta O O O O Ta Ta O O O O Mg Mg O O O O Ta Ta O O O O Ta Ta O O O O Mg Mg O O O O Ta Ta O O O O Ta Ta O O O O Mg Mg O O O O Ta Ta O O O O Ta Ta O O O Mg O B As B As B As B As B As B As B As B As B As B As B As B As B As B As B As B As B As B As B As B As B As B As B As B As B As B As B As B As B As B As B As B As B As B As B As B As B As B As B As B As B As B As", "substrate_atoms": 90, "positions_from_the_learned_potential_A": [[4.17, 10.28, 7.92], [0.15, 1.8, 8.33], [1.29, 3.39, 8.1], [3.35, 2.4, 9.48], [3.88, 7.61, 9.26], [4.54, 9.39, 9.46], [2.14, 4.16, 9.54], [1.37, 5.85, 9.54], [1.13, 0.64, 9.66], [3.34, 10.02, 10.75], [3.77, 4.89, 10.46], [0.02, 6.63, 10.73], [2.4, 1.44, 10.88], [1.37, 3.18, 10.96], [1.0, 8.35, 10.82], [3.75, 2.05, 12.16], [3.34, 7.14, 12.1], [4.66, 3.93, 12.24], [2.32, 8.99, 12.24], [0.97, 5.75, 12.29], [1.41, 0.57, 12.37], [3.24, 4.54, 13.52], [3.81, 9.69, 13.53], [0.0, 1.16, 13.62], [2.35, 6.31, 13.62], [1.4, 8.03, 13.8], [0.95, 2.88, 13.8], [3.3, 1.85, 14.83], [3.76, 7.01, 14.83], [0.0, 8.73, 15.02], [2.35, 3.57, 15.02], [1.46, 5.35, 15.12], [0.9, 0.2, 15.12], [3.76, 4.16, 16.3], [3.3, 9.31, 16.3], [0.0, 6.02, 16.41], [2.35, 0.86, 16.41], [0.95, 7.88, 16.52], [1.4, 2.72, 16.52], [3.25, 6.68, 17.71], [3.81, 1.53, 17.71], [0.0, 3.3, 17.8], [2.35, 8.46, 17.8], [1.4, 10.18, 17.99], [0.95, 5.02, 17.99], [3.3, 4.0, 19.02], [3.76, 9.16, 19.02], [0.0, 0.57, 19.21], [2.35, 5.72, 19.21], [1.46, 7.5, 19.3], [0.9, 2.34, 19.3], [3.76, 6.3, 20.48], [3.3, 1.15, 20.48], [0.0, 8.16, 20.6], [2.35, 3.01, 20.6], [0.95, 10.03, 20.71], [1.4, 4.87, 20.71], [3.25, 8.83, 21.89], [3.81, 3.67, 21.89], [0.0, 5.45, 21.99], [2.35, 0.3, 21.99], [1.4, 2.01, 22.18], [0.95, 7.17, 22.18], [3.3, 6.15, 23.21], [3.76, 0.99, 23.21], [4.69, 2.71, 23.37], [2.36, 7.87, 23.35], [1.49, 9.65, 23.53], [0.87, 4.48, 23.52], [3.82, 8.45, 24.59], [3.29, 3.27, 24.69], [0.01, 10.29, 24.75], [2.32, 5.14, 24.76], [0.94, 1.85, 24.92], [1.42, 7.01, 24.88], [3.34, 0.62, 26.09], [3.73, 5.73, 26.12], [4.65, 7.48, 26.09], [2.29, 2.46, 26.2], [1.36, 4.13, 26.5], [0.87, 9.28, 26.54], [3.23, 8.22, 27.17], [3.68, 3.22, 27.39], [4.6, 4.81, 27.64], [2.35, 10.02, 27.43], [1.61, 1.44, 27.7], [0.9, 6.58, 27.54], [3.32, 5.73, 28.95], [2.26, 7.35, 28.73], [2.77, 9.45, 29.23], [1.66, 0.75, 52.05], [2.65, 9.34, 52.56], [3.75, 9.34, 50.73], [0.19, 0.74, 50.71], [1.4, 0.74, 49.0], [2.57, 9.34, 49.02], [3.74, 9.34, 47.32], [0.21, 0.74, 47.32], [1.39, 0.74, 45.62], [2.56, 9.34, 45.62], [3.74, 9.34, 43.93], [0.21, 0.74, 43.93], [1.39, 0.74, 42.23], [2.56, 9.34, 42.23], [3.74, 9.34, 40.53], [0.21, 0.74, 40.53], [1.39, 0.74, 38.84], [2.56, 9.34, 38.83], [3.74, 9.34, 37.14], [0.21, 0.74, 37.14], [1.39, 0.74, 35.44], [2.56, 9.34, 35.44], [3.75, 9.34, 33.76], [0.21, 0.75, 33.76], [1.38, 0.73, 32.05], [2.55, 9.34, 32.09], [3.67, 9.38, 30.38], [0.22, 0.73, 30.33], [1.66, 4.18, 52.05], [2.65, 2.46, 52.56], [3.75, 2.46, 50.73], [0.19, 4.18, 50.71], [1.4, 4.18, 49.0], [2.57, 2.46, 49.02], [3.74, 2.46, 47.32], [0.21, 4.18, 47.32], [1.39, 4.18, 45.62], [2.56, 2.46, 45.62], [3.74, 2.46, 43.93], [0.21, 4.18, 43.93], [1.39, 4.18, 42.23], [2.56, 2.46, 42.23], [3.74, 2.46, 40.53], [0.21, 4.18, 40.53], [1.39, 4.18, 38.84], [2.56, 2.46, 38.83], [3.74, 2.46, 37.14], [0.21, 4.18, 37.14], [1.39, 4.18, 35.44], [2.56, 2.46, 35.44], [3.76, 2.46, 33.76], [0.22, 4.19, 33.73], [1.45, 4.19, 32.05], [2.55, 2.46, 32.07], [4.02, 2.43, 30.71], [0.33, 4.14, 30.32], [1.66, 7.62, 52.05], [2.65, 5.9, 52.56], [3.75, 5.9, 50.73], [0.19, 7.62, 50.71], [1.4, 7.62, 49.0], [2.57, 5.9, 49.02], [3.74, 5.9, 47.32], [0.21, 7.62, 47.32], [1.39, 7.62, 45.62], [2.56, 5.9, 45.62], [3.74, 5.9, 43.93], [0.21, 7.62, 43.93], [1.39, 7.62, 42.23], [2.56, 5.9, 42.23], [3.74, 5.9, 40.53], [0.21, 7.62, 40.53], [1.39, 7.62, 38.84], [2.56, 5.9, 38.83], [3.74, 5.9, 37.14], [0.21, 7.62, 37.14], [1.39, 7.62, 35.44], [2.56, 5.9, 35.44], [3.74, 5.9, 33.72], [0.21, 7.62, 33.76], [1.37, 7.63, 32.08], [2.57, 5.91, 32.01], [3.86, 5.86, 30.32], [0.25, 7.66, 30.38]], "relaxed_positions_A": [[4.17, 10.28, 7.92], [0.15, 1.8, 8.33], [1.29, 3.39, 8.1], [3.35, 2.4, 9.48], [3.88, 7.61, 9.26], [4.54, 9.39, 9.46], [2.14, 4.16, 9.54], [1.37, 5.85, 9.54], [1.13, 0.64, 9.66], [3.34, 10.02, 10.75], [3.77, 4.89, 10.46], [0.02, 6.63, 10.73], [2.4, 1.44, 10.88], [1.37, 3.18, 10.96], [1.0, 8.35, 10.82], [3.75, 2.05, 12.16], [3.34, 7.14, 12.1], [4.66, 3.93, 12.24], [2.32, 8.99, 12.24], [0.97, 5.75, 12.29], [1.41, 0.57, 12.37], [3.24, 4.54, 13.52], [3.81, 9.69, 13.53], [0.0, 1.16, 13.62], [2.35, 6.31, 13.62], [1.4, 8.03, 13.8], [0.95, 2.88, 13.8], [3.3, 1.85, 14.83], [3.76, 7.01, 14.83], [0.0, 8.73, 15.02], [2.35, 3.57, 15.02], [1.46, 5.35, 15.12], [0.9, 0.2, 15.12], [3.76, 4.16, 16.3], [3.3, 9.31, 16.3], [0.0, 6.02, 16.41], [2.35, 0.86, 16.41], [0.95, 7.88, 16.52], [1.4, 2.72, 16.52], [3.25, 6.68, 17.71], [3.81, 1.53, 17.71], [0.0, 3.3, 17.8], [2.35, 8.46, 17.8], [1.4, 10.18, 17.99], [0.95, 5.02, 17.99], [3.3, 4.0, 19.02], [3.76, 9.16, 19.02], [0.0, 0.57, 19.21], [2.35, 5.72, 19.21], [1.46, 7.5, 19.3], [0.9, 2.34, 19.3], [3.76, 6.3, 20.48], [3.3, 1.15, 20.48], [0.0, 8.16, 20.6], [2.35, 3.01, 20.6], [0.95, 10.03, 20.71], [1.4, 4.87, 20.71], [3.25, 8.83, 21.89], [3.81, 3.67, 21.89], [0.0, 5.45, 21.99], [2.35, 0.3, 21.99], [1.4, 2.01, 22.18], [0.95, 7.17, 22.18], [3.3, 6.15, 23.21], [3.76, 0.99, 23.21], [4.69, 2.71, 23.4], [2.37, 7.87, 23.39], [1.48, 9.66, 23.51], [0.88, 4.49, 23.51], [3.81, 8.46, 24.6], [3.3, 3.29, 24.68], [0.01, 10.3, 24.77], [2.32, 5.15, 24.77], [0.96, 1.86, 24.9], [1.4, 7.02, 24.87], [3.34, 0.64, 26.14], [3.72, 5.76, 26.14], [4.66, 7.52, 26.15], [2.3, 2.48, 26.23], [1.36, 4.15, 26.49], [0.89, 9.28, 26.51], [3.22, 8.23, 27.19], [3.69, 3.21, 27.42], [4.57, 4.82, 27.63], [2.34, 10.05, 27.48], [1.52, 1.46, 27.63], [0.91, 6.58, 27.55], [3.33, 5.71, 28.96], [2.28, 7.34, 28.77], [2.81, 9.53, 29.25], [1.67, 0.75, 52.09], [2.66, 9.34, 52.61], [3.75, 9.34, 50.77], [0.2, 0.75, 50.75], [1.4, 0.75, 49.04], [2.57, 9.34, 49.06], [3.75, 9.34, 47.36], [0.22, 0.75, 47.36], [1.4, 0.75, 45.67], [2.57, 9.34, 45.67], [3.75, 9.34, 43.97], [0.22, 0.75, 43.97], [1.4, 0.75, 42.27], [2.57, 9.34, 42.27], [3.75, 9.34, 40.57], [0.22, 0.75, 40.57], [1.4, 0.75, 38.88], [2.57, 9.34, 38.88], [3.75, 9.34, 37.18], [0.22, 0.75, 37.18], [1.4, 0.75, 35.48], [2.57, 9.34, 35.48], [3.75, 9.34, 33.8], [0.22, 0.75, 33.79], [1.39, 0.75, 32.1], [2.55, 9.34, 32.12], [3.68, 9.42, 30.41], [0.28, 0.73, 30.31], [1.67, 4.19, 52.09], [2.66, 2.47, 52.61], [3.75, 2.47, 50.77], [0.2, 4.19, 50.75], [1.4, 4.19, 49.04], [2.57, 2.47, 49.06], [3.75, 2.47, 47.36], [0.22, 4.19, 47.36], [1.4, 4.19, 45.67], [2.57, 2.47, 45.67], [3.75, 2.47, 43.97], [0.22, 4.19, 43.97], [1.4, 4.19, 42.27], [2.57, 2.47, 42.27], [3.75, 2.47, 40.57], [0.22, 4.19, 40.57], [1.4, 4.19, 38.88], [2.57, 2.47, 38.88], [3.75, 2.47, 37.18], [0.22, 4.19, 37.18], [1.4, 4.19, 35.48], [2.57, 2.47, 35.48], [3.77, 2.46, 33.82], [0.22, 4.19, 33.77], [1.46, 4.18, 32.1], [2.57, 2.45, 32.12], [4.03, 2.42, 30.75], [0.34, 4.14, 30.35], [1.67, 7.63, 52.09], [2.66, 5.91, 52.61], [3.75, 5.9, 50.77], [0.2, 7.62, 50.75], [1.4, 7.62, 49.04], [2.57, 5.91, 49.06], [3.75, 5.9, 47.36], [0.22, 7.62, 47.36], [1.4, 7.62, 45.67], [2.57, 5.91, 45.67], [3.75, 5.9, 43.97], [0.22, 7.62, 43.97], [1.4, 7.62, 42.27], [2.57, 5.91, 42.27], [3.75, 5.9, 40.57], [0.22, 7.62, 40.57], [1.4, 7.62, 38.88], [2.57, 5.91, 38.88], [3.75, 5.9, 37.18], [0.22, 7.62, 37.18], [1.4, 7.62, 35.48], [2.57, 5.91, 35.48], [3.75, 5.91, 33.77], [0.21, 7.62, 33.81], [1.37, 7.64, 32.13], [2.58, 5.92, 32.04], [3.86, 5.84, 30.35], [0.26, 7.66, 30.39]], "largest_force_eV_per_A": 0.026}, "notes_on_the_results": {"warnings": ["MgTa₂O₆'s bare levels, and so the dipole, are those of its partly filled plane, and may be far from a real surface's. So may the line-up, where the crystals hardly bond.", "The joined cell has rearranged, moving an atom of O in MgTa₂O₆ by 1.5 Å, and another search could end elsewhere."]}, "run_times": ["structure search with the learned potential PET-MAD and D3 (174 atoms): 494 s on 16 vCPUs (AMD EPYC).", "r²SCAN+rVV10 potentials and edges of a bulk crystal in our DFT code, 2 runs (2 to 18 atoms): 4 to 7 s each on 16 vCPUs (AMD EPYC).", "HSE06 band edges of a bulk crystal in our DFT code, 2 runs (2 to 18 atoms): 8 to 15 s each on 16 vCPUs (Intel Xeon).", "r²SCAN+rVV10 relaxation of a slab in our DFT code, 3 runs (84 to 174 atoms): 53 to 441 s each on 16 vCPUs (AMD EPYC).", "r²SCAN+rVV10 single point of a slab in our DFT code, 3 runs (84 to 174 atoms): 46 to 220 s each on 16 vCPUs (AMD EPYC, Intel Xeon)."]}